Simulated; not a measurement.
{"formula": "BaYGe4N7", "space_group": "P6_3mc", "property": "orbital make-up of the electronic states", "method": {"name": "r²SCAN, with Löwdin's projections of the states", "program": "our DFT code", "known_error": "In our tests on 61 crystals, our DFT code and VASP agreed within 0.05 eV on a centre and 1 point on a share nine times in ten, but another choice of orbitals often changes a share by 10 to 60% of itself, and typically moves a centre by 0.1 eV, or by 0.3 for an early metal's d and 0.7 for a metal's p."}, "notes": ["Our DFT code projects the states on free atoms' orbitals, made orthogonal by Löwdin's method, and our own script averages over energy, so counts and shares are approximate.", "A shell's centre is the mean energy of the middle 80% of its filled states, over all its element's atoms, and its marks are the means around their 10% and 90% points. Its count includes its share of the bonds, so a formally empty shell has one too.", "What a shell has below the lowest energy that is counted, as in the 2s bands of N, O and F, is left out, so its count can be short.", "Energies are from the valence-band top, and states are counted down to −12 eV, or −17 for Ba 5p and Ge 4s. A shell may have gaps between its marks, so its centre is a mean and needn't be a level. Weight in a distant band can pull a mark far out, and the centre too.", "The shares of the highest filled and the lowest empty state are means over any states that are degenerate with them. Those within 0.3 eV can differ, since a flatter band nearby can outweigh that state.", "The empty d shell of Ba is projected on for the shares, and not for the counts.", "The d shells of Ba and Y are wide enough to take in part of the neighbours' states, so their weight in the filled states can be too high.", "These states are calculated without spin–orbit coupling, which would split Ba 5p.", "The remaining notes are on the crystal's structure and ground state.", "The gap in r²SCAN is typically 20 to 30% too narrow, by our tests."], "caution": "Some of these results are doubtful; see the notes after them.", "structure": {"cell": {"a": 6.288, "c": 10.272}, "sites": [["Ba", "2b", "1/3", "2/3", 0], ["Y", "2b", "1/3", "2/3", 0.3724], ["Ge", "2a", 0, 0, 0.448], ["Ge", "6c", 0.1734, 0.8266, 0.6828], ["N", "2a", 0, 0, 0.2563], ["N", "6c", 0.1581, 0.8419, 0.5053], ["N", "6c", 0.4933, 0.5067, 0.7398]], "relaxed_in": "r²SCAN", "starting_structure": "a guess, made by putting other elements into another crystal's structure, and relaxing or resizing it with learned potentials"}, "values": {"filled_shells": {"Ba 5p": {"electrons_per_atom": 6.0, "centre_eV": -11.62, "lower_mark_eV": -11.8, "upper_mark_eV": -11.2}, "Y 4d": {"electrons_per_atom": 1.3, "centre_eV": -2.68, "lower_mark_eV": -6.2, "upper_mark_eV": -0.8}, "Ge 4s": {"electrons_per_atom": 0.9, "centre_eV": -9.81, "lower_mark_eV": -16.0, "upper_mark_eV": -5.2}, "Ge 4p": {"electrons_per_atom": 1.2, "centre_eV": -4.29, "lower_mark_eV": -7.2, "upper_mark_eV": -2.3}, "N 2p": {"electrons_per_atom": 4.3, "centre_eV": -2.7, "lower_mark_eV": -6.6, "upper_mark_eV": -0.6}}, "shares_within_0.3_eV_of_the_valence_band_top_percent": {"N 2p": 93, "Ba 5d": 3, "Y 4d": 1, "Ge 4p": 1, "the rest": 2}, "shares_within_0.3_eV_of_the_conduction_band_bottom_percent": {"Ge 4s": 26, "Ge 4p": 18, "N 2p": 10, "Y 4d": 2, "the rest": 43}, "shares_of_the_highest_filled_state_percent": {"N 2p": 98, "the rest": 2}, "shares_of_the_lowest_empty_state_percent": {"Ge 4s": 27, "Ge 4p": 18, "N 2p": 6, "Y 4d": 2, "the rest": 48}}, "ground_state": {"method": "r²SCAN", "program": "our DFT code", "energy_above_hull_meV_per_atom": 0, "magnetic_order": "none"}, "notes_on_the_results": {"notes": ["The highest energy at which Ba 5p holds most of the states is −11.43 eV, and the next band begins 2.60 eV above that.", "The rest of the states lies in shells that aren't named, such as most elements' outer s, or in no orbital, as between the atoms. At the conduction-band bottom it is so large that the named shells are a poor description. Most metals' empty p shells aren't projected on, so their neighbours' counts and shares take in part of that weight."]}, "run_times": {"this_property": ["Our DFT code, r²SCAN single point with density of states, 2 runs (26 atoms, 75 k-points, 600-point k-mesh for the density of states): 43 s each on 16 vCPUs (AMD EPYC).", "Of these, the runs added for the analysis of the shells (methods run: r²SCAN) used 11 vCPU-minutes.", "Of these, the runs added for the analysis of the band edges (methods run: r²SCAN) used 11 vCPU-minutes.", "A calculation may also rest on runs that weren't added for it."]}}